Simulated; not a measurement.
{"formula": "Y4Mn7Ge6", "space_group": "Im-3m", "property": "magnetic ground state among collinear orders", "method": {"name": "r²SCAN", "program": "dft", "known_error": "On metals of V to Ni other than oxides and halides in our tests, it told rightly whether a magnet has a net moment or is an antiferromagnet in 82 of 96, made strong magnets' net moments 14% too large on average, and gave moments to 13 of 22 that have no magnetic order. Its competing phases and elements may have used any of our builds. Put on one zero, their energies agreed within 0.13 meV per atom in nine of ten, but about one magnetic run in fifty ended in another state."}, "notes": ["The moments are spins alone, and a site's is that within a sphere whose radius is about 0.4 of its atom's shortest bond.", "A label such as Mn1 counts that element's sites, in the structure's order.", "Plain r²SCAN's moments in the antiferromagnetic metals that we tested were about right where the measured ones are large, but 1 to 2 μB too high where those are about 2 μB or less. Plain r²SCAN also gives moments, small or large, to many metals that have no magnetic order.", "r²SCAN's large moments on Mn made several metals' volumes over 5% too large in our tests."], "caution": "Some of these results are doubtful; see the notes after them.", "structure": {"cell": {"a": 8.529}, "sites": [["Y", "8c", 0.25, 0.25, 0.25], ["Mn", "2a", 0, 0, 0], ["Mn", "12d", 0.25, 0, 0.5], ["Ge", "12e", 0.3129, 0, 0]], "relaxed_in": "r²SCAN", "starting_structure": "a guess, made by putting other elements into a known structure and scaling its cell"}, "values": {"magnetic_order": "antiferromagnetic", "kind_of_order_is_decided_in_this_method": true, "net_moment_μB_per_formula_unit": 0.0, "site_moments_μB": {"Mn1": [3.59, -3.59], "Mn2": [3.72, -3.72], "Ge": [0.04, -0.04]}, "list_of_orders": [{"order": "the ground state's order (spins opposed in all of the Mn2–Mn2 pairs at 3.02 Å, half of the Mn1–Mn2 pairs at 4.77 Å and all of the Mn2–Mn2 pairs at 6.03 Å)", "energy_meV_per_magnetic_atom": -110}, {"order": "spins opposed in 2/3 of the Mn2–Mn2 pairs at 3.02 Å, 1/3 of the Mn1–Mn2 pairs at 4.77 Å and none of the Mn2–Mn2 pairs at 6.03 Å", "energy_meV_per_magnetic_atom": -62}, {"order": "spins opposed in half of the Mn2–Mn2 pairs at 3.02 Å, half of the Mn1–Mn2 pairs at 4.77 Å and all of the Mn2–Mn2 pairs at 6.03 Å", "energy_meV_per_magnetic_atom": -61}, {"order": "parallel spins", "energy_meV_per_magnetic_atom": 0}]}, "ground_state": {"method": "r²SCAN", "program": "dft", "energy_above_hull_meV_per_atom": 118}, "notes_on_the_results": {"notes": ["By their coarse meshes of k-points, the list's energies can be several meV off.", "Spins are opposed in all of the Mn2–Mn2 pairs at 3.02 Å and in none at 4.26 Å.", "This is the lowest state found from 20 collinear starts. The list's distances and energies, per Mn, are from rougher runs with fewer k-points, on one structure close to the final one. With the two compared states relaxed and with the full k-points, this state lies 76 meV per Mn below parallel spins. The list leaves out further states, from −27 up."]}}